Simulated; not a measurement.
{"property": "nucleation of a metal on a surface: a small cluster, flat against heaped", "metal": "Sn", "atoms": 4, "substrate": "Si(111), with one CH₃ on each top Si atom", "series": ["Sn clusters on Si(111), with one CH₃ on each top Si atom, by the number of atoms", "Clusters of 4 atoms on Si(111), with one CH₃ on each top Si atom, by the metal", "Clusters of 4 Sn atoms, by the substrate"], "slab": "The slab was cut from the bulk crystal, with 3 bilayers and an H-capped back. The lowest bilayer and its H are held. Its cell has 99 atoms. A cluster on top may be only metastable, and bindings can't be compared between metals here.", "method": "Plane-wave PAW DFT, with a dipole correction, a 2×2 k-mesh and 0.03 eV of Gaussian smearing, from which the energies are extrapolated to none. r²SCAN+rVV10 (cutoff 510 eV) chose the structures. PBEsol (510 eV) and rev-vdW-DF2 (510 eV) relaxed those again wherever they give a value, with no wider search. All are on r²SCAN+rVV10's lattice. HSE06+D3(BJ) (510 eV) gives single points on r²SCAN+rVV10's structures. In the DFT code each final energy had a search for lower electronic states with collinear spins, which doesn't try every magnetic order. There is no spin–orbit, zero-point or thermal term, and no vibrations were calculated. The free atom is in each method's lowest state, which needn't be the real atom's.", "search": "The learned potentials PET-MAD-S v1.6.0 and PET-OMat-S v1.0.0 (with D3) and a third one relaxed 470 random, grown and altered starts, and any that split or came within 4.3 Å of its periodic image was dropped. r²SCAN+rVV10 at 450 eV on a 1×1 k-mesh shifted off Γ began to relax 15 of their low structures, and went on with 8, of which 4 had the full settings. A potential also chose some of the relaxations' steps, but every structure here ends on DFT's own forces (at most 0.06 eV/Å, or 0.08 in the other relaxed methods).", "definitions": "A cluster is heaped if an atom sits on top of others, or stands over 1.2 Å above one and clearly further from the slab, so an upright one counts. Any other is called flat, and can be tilted, puckered or even three-dimensional. Either may be a saddle. One under which a bond of the slab has parted counts apart, as reacted. Reactions, alloying and defects weren't searched for. But for their difference, the energies are of the lower of flat and heaped, and a positive binding is a gain.", "known_errors": "This method missed our own marks against measurements. In r²SCAN+rVV10, dimers' binding on metals had a median error of 47% (0.09 eV; always guessing the measured median gives 34%), too strong in 6 of 14, with the right sign in 10 of 11 changes over 0.1 eV. Lone atoms' binding, nearly all on metals, had a median error of 26% (0.53 eV; always guessing the measured median gives 15%), too strong in 21 of 26, with the right sign in 48 of 62 changes over 0.1 eV. Whether the flat cluster of six is the lower gave the observed wetting in 50 of 59 pairs, and wrongly said 'wets' in 9 and 'does not wet' in 0, while guessing that metals alone are wetted gets 50. No nitride, silica or passivated face was among these. A search of twice the effort from another seed, on 25 random pairs of this sort, ended over 0.1 eV lower for 8 of 129 structures and as much higher for 1 (by at most 1.2 eV, or 11% of that one's binding against free atoms). It found 6 forms that the first hadn't, and missed 3. With a denser mesh (and a metal one layer thicker) or a wider sheet, the binding per atom of 12 clusters of four against free atoms moved by at most 0.09 eV (2%). Heaped less flat moved by at most 0.11 eV (10% of its mean size), but for one case whose new search missed the lowest heap, by 2.0 eV.", "doubts": ["Some of these results are doubtful; see the notes after them."], "energies_eV": {"heaped less flat, for the whole cluster (positive if flat is lower)": {"r²SCAN+rVV10": 0.22, "PBEsol": 0.08, "rev-vdW-DF2": 0.19, "HSE06+D3(BJ)": 0.29}, "binding per atom, against lone adatoms": {"r²SCAN+rVV10": 1.99, "PBEsol": 2.19, "rev-vdW-DF2": 2.04, "HSE06+D3(BJ)": 1.95}, "binding of the last atom, against a lone adatom": {"r²SCAN+rVV10": 3.23, "PBEsol": 3.55, "rev-vdW-DF2": 3.31}, "binding per atom, against free atoms": {"r²SCAN+rVV10": 2.41, "PBEsol": 2.55, "rev-vdW-DF2": 2.42, "HSE06+D3(BJ)": 2.44}, "binding against two clusters, of 2 and 2 atoms": {"r²SCAN+rVV10": 3.9, "PBEsol": 4.22, "rev-vdW-DF2": 3.81, "HSE06+D3(BJ)": 3.85}}, "agreement_on_the_sign": {"heaped less flat, for the whole cluster (positive if flat is lower)": "all 4 methods agree", "binding per atom, against lone adatoms": "all 4 methods agree"}, "structures_in_r²SCAN+rVV10": {"surface_cell_ang": [[11.53, 0.0], [-5.77, 9.99]], "flat": {"shape": "planar", "raised_atoms": 0, "distances_between_neighbours_ang": [2.82, 2.82, 2.83, 2.83, 2.97], "each_atom's_nearest_in_the_slab_ang": ["H 3.20, H 3.21, H 3.44, C 3.50", "H 3.26", "H 3.22", "H 3.40"], "heights_over_the_clean_slab's_highest_atom_but_H_ang": [3.44, 3.55, 3.51, 3.71], "largest_move_of_a_slab_atom_but_H_ang": 0.03, "bader_charge_e": 0.05, "atoms'_Hirshfeld_moments_muB": [0.0, 0.0, 0.0, 0.0], "moment_of_the_cell_muB": 0.0, "highest_filled_and_lowest_empty_level_on_the_mesh_from_the_vacuum_eV": [-4.3, -3.74], "binding_within_the_cluster_lifted_off_and_frozen_eV": 9.11, "binding_of_that_frozen_cluster_to_the_slab_eV": 0.53, "distance_to_its_periodic_image_ang": 7.6, "atoms_from_its_middle_ang": ["Sn -0.09 2.40 -0.11", "Sn 1.48 0.05 0.00", "Sn -1.48 -0.06 -0.04", "Sn 0.09 -2.40 0.16"], "nearest_slab_atoms_ang": ["H -0.85 2.78 -3.19", "H 0.77 2.08 -3.19", "H -1.36 0.53 -3.20", "H 1.07 -0.50 -3.19", "H -1.13 -1.21 -3.20", "H 2.50 0.54 -3.19", "H 0.58 -2.77 -3.18", "H 0.56 3.84 -3.17", "H -2.76 -0.54 -3.20", "C 0.16 2.91 -3.57", "C -1.75 -0.41 -3.59", "H 2.69 -1.21 -3.17", "C 2.09 -0.40 -3.57"]}, "heaped": {"shape": "planar", "raised_atoms": 2, "distances_between_neighbours_ang": [2.82, 2.83, 2.83, 2.83, 2.97], "each_atom's_nearest_in_the_slab_ang": ["H 3.34", "H 3.33", "H 5.77", "H 5.71"], "heights_over_the_clean_slab's_highest_atom_but_H_ang": [3.55, 3.54, 6.02, 6.02], "largest_move_of_a_slab_atom_but_H_ang": 0.02, "bader_charge_e": 0.04, "atoms'_Hirshfeld_moments_muB": [0.0, 0.0, 0.0, 0.0], "moment_of_the_cell_muB": 0.0, "highest_filled_and_lowest_empty_level_on_the_mesh_from_the_vacuum_eV": [-4.04, -3.89], "binding_within_the_cluster_lifted_off_and_frozen_eV": 9.11, "binding_of_that_frozen_cluster_to_the_slab_eV": 0.31, "distance_to_its_periodic_image_ang": 7.8, "atoms_from_its_middle_ang": ["Sn -2.05 0.22 -1.23", "Sn 0.77 0.26 -1.24", "Sn -0.77 -0.28 1.24", "Sn 2.05 -0.20 1.24"], "nearest_slab_atoms_ang": ["H 1.25 -0.69 -4.40", "H -2.59 -0.69 -4.40", "H -0.45 0.89 -4.40", "H -2.08 1.56 -4.41", "H 1.76 1.58 -4.39"]}}, "states_in_HSE06+D3(BJ)": {"flat": {"moment_of_the_cell_muB": 0.0, "highest_filled_and_lowest_empty_level_on_the_mesh_from_the_vacuum_eV": [-4.54, -3.52]}, "heaped": {"moment_of_the_cell_muB": 0.0, "highest_filled_and_lowest_empty_level_on_the_mesh_from_the_vacuum_eV": [-4.32, -3.67]}, "clean slab": {"band_edges_from_the_vacuum_on_a_3x3_mesh_through_Gamma_eV": [-4.23, -2.56]}, "D3's_part_of_heaped_less_flat_which_can_jump_with_coordination_eV": 0.31}, "lone_adatom": {"binding_against_the_free_atom_eV": {"r²SCAN+rVV10": 0.42, "PBEsol": 0.36, "rev-vdW-DF2": 0.38, "HSE06+D3(BJ)": 0.48}, "in_r²SCAN+rVV10": {"each_atom's_nearest_in_the_slab_ang": ["H 2.73, H 2.73, H 2.73, C 2.87"], "heights_over_the_clean_slab's_highest_atom_but_H_ang": [2.82], "largest_move_of_a_slab_atom_but_H_ang": 0.07, "bader_charge_e": 0.0, "atoms'_Hirshfeld_moments_muB": [1.8], "moment_of_the_cell_muB": 2.0, "highest_filled_and_lowest_empty_level_on_the_mesh_from_the_vacuum_eV": [-4.21, -3.13]}}, "free_atom's_unpaired_electrons": {"r²SCAN+rVV10": 2.0, "PBEsol": 2.0, "rev-vdW-DF2": 2.0, "HSE06+D3(BJ)": 2.0}, "clean_slab_in_r²SCAN+rVV10": {"band_edges_from_the_vacuum_on_a_3x3_mesh_through_Gamma_eV": [-3.96, -2.72]}, "other_runs": "Those of the lone adatom, the clean slab and the other references are in this pair's record of two atoms, and each smaller cluster's in its own.", "notes_on_the_results": {"doubts": ["The lone adatom is only metastable. A separate search found one that stretches or opens a bond of the surface, and is more strongly bound by 0.45 eV in PBEsol (56% of its binding), 0.31 eV in rev-vdW-DF2 (45% of its binding) and 0.23 eV in r²SCAN+rVV10 (35% of its binding).", "The program questioned the state or energy of the free atom in PBEsol (fractionally_occupied_shell) and the free atom in rev-vdW-DF2 (fractionally_occupied_shell)."]}, "run_times": ["relaxations with a learned potential, and not DFT, 5 runs (103 atoms): 1 to 17 s each on one shared H100.", "search for a cluster's structures on the learned potential PET-MAD-S v1.6.0 (103 atoms): 611 s on 8 vCPUs (AMD EPYC).", "search for a cluster's structures on the learned potential PET-OMat-S v1.0.0 (103 atoms): 977 s on 8 vCPUs (AMD EPYC).", "r²SCAN+rVV10 points of a first look at a cluster, in the DFT code, 6 runs (103 atoms): 67 to 168 s each on 8 vCPUs (AMD EPYC, AMD EPYC 9755, Intel Xeon).", "r²SCAN+rVV10 points of a first look at a cluster (first steps chosen on PET-MAD-S v1.6.0, corrected to them), in the DFT code, 4 runs (103 atoms): 77 to 224 s each on 8 vCPUs (AMD EPYC 9755, Intel Xeon).", "r²SCAN+rVV10 points of a first look at a cluster (first steps chosen on PET-OMat-S v1.0.0, corrected to them), in the DFT code, 5 runs (103 atoms): 98 to 181 s each on 8 vCPUs (AMD EPYC 9755, Intel Xeon).", "r²SCAN+rVV10 points that relax a cluster (first steps chosen on PET-MAD-S v1.6.0, corrected to them), in the DFT code (103 atoms): 58 s on 8 vCPUs (Intel Xeon).", "r²SCAN+rVV10 points that relax a cluster, with the search for lower states, in the DFT code, 2 runs (103 atoms): 338 to 589 s each on 16 vCPUs (Intel Xeon).", "r²SCAN+rVV10 points that relax a cluster, with the search for lower states (first steps chosen on PET-MAD-S v1.6.0, corrected to them), in the DFT code, 2 runs (103 atoms): 324 to 584 s each on 16 vCPUs (Intel Xeon).", "PBEsol points that relax a cluster, with the search for lower states (first steps chosen on PET-MAD-S v1.6.0, corrected to them), in the DFT code (103 atoms): 96 s on 16 vCPUs (AMD EPYC).", "rev-vdW-DF2 points that relax a cluster, with the search for lower states (first steps chosen on PET-MAD-S v1.6.0, corrected to them), in the DFT code (103 atoms): 148 s on 16 vCPUs (Intel Xeon).", "HSE06+D3(BJ) single point of a cluster on its slab, with the search for lower states, in the DFT code, 2 runs (103 atoms): 505 to 715 s each on 32 vCPUs (AMD EPYC, AMD EPYC 9755).", "r²SCAN+rVV10 single points of a cluster lifted off its slab, with the search for lower states, in the DFT code, 2 runs (4 atoms): 59 to 99 s each on 8 vCPUs (AMD EPYC 9755, Intel Xeon).", "PBEsol points that relax a cluster, with the search for lower states, in the DFT code (103 atoms): 179 s on 16 vCPUs (AMD EPYC).", "rev-vdW-DF2 points that relax a cluster, with the search for lower states, in the DFT code (103 atoms): 139 s on 16 vCPUs (AMD EPYC)."]}